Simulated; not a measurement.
{"material": "Ia-3 Lu₂O₃(110) on P4₂/nmc ZrO₂(100)", "family": "junctions of semiconductors and insulators", "design": {"substrate": "ZrO2 P4_2/nmc", "film": "Lu2O3", "fit": 1}, "method": "One abrupt interface between two stoichiometric slabs in vacuum, at 0 K, with the film strained to the substrate. Indices are on the axes of each space group's standard setting. Each crystal was relaxed beforehand in r²SCAN+rVV10 in VASP. The learned potential PET-MAD ranked its faces and endings, and with D3 chose the arrangement, and but for magnetic metals and some other magnets set the film's thinning and inner displacements and each slab's far face, which DFT holds as they are. r²SCAN+rVV10 in our DFT code (PAW, 480 eV, dipole correction) relaxed up to 6 Å on each side of the interface, and the same atoms of each slab alone, for up to three pairs of endings. The values are those of the pair with the highest work of separation less the cost of its two cuts, which is the potential's less what the bare slabs gain in DFT. Band edges are those of the unstrained bulk crystals in HSE06, plus any spin–orbit shift from r²SCAN in VASP, lined up by the atoms' potentials in each slab's middle, and followed to the interface along any field there.", "check_against_measurements": {"summary": "The valence offsets were compared with published measurements on 103 pairs, whatever face was measured, and the conduction offsets on 40, many of them derived from measured gaps. They were 0.91 and 0.93 eV off (root mean square). Half of the valence offsets were within 0.38 eV, but 19 missed by over 1 eV, and the worst by 3.9 eV. Sorted afterwards, those with a face that is said to be made neutral by a partly filled plane, or with a warning of a field, did no better than predicting no change, and those with a gap of over 6 eV were about 1.2 eV off. The work and the dipole are unchecked. About a fifth of the library was added after this comparison: most of its magnets, ordered alloys and semimetals, every crystal of over 24 atoms, and those with Pr, Nd or a noble gas.", "properties": {"valence offset": {"bar": "missed, with a mean error in a change of 0.92 eV, against a bar of 0.35 and 1.76 for predicting no change", "least_change_taken_as_resolved": "0.95 eV"}, "conduction offset": {"bar": "missed, with a mean error in a change of 0.70 eV, against a bar of 0.35 and 1.42 for predicting no change", "least_change_taken_as_resolved": "0.95 eV"}}}, "warnings": ["The 4f electrons of Lu are held in the core, as for a trivalent atom, by pslibrary's PAW files with an added f projector that was set by agreement with VASP.", "Only those faces of Lu₂O₃ that have small cells were tried, so it may have one of lower energy.", "Nothing tests how far the two crystals would react in time, or whether this interface could be grown. Other faces, endings or oxygen contents can give very different values."], "caution": "Some of these results are doubtful; see the notes after them.", "substrate": {"formula": "ZrO2", "space_group": "P4_2/nmc", "face": "(100)", "cells_in_the_ending": 1, "outer_planes_before_relaxing": "ZrO₂, ZrO₂ at 1.8 Å", "on_the_relaxed_bare_face": "each element's outermost atom lies at a depth of 0.0 Å for O and 0.3 Å for Zr", "hse06_gap_eV": 5.69, "r2scan_rvv10_gap_without_spin_orbit_coupling_eV": 4.58, "spin_orbit_coupling_included": true, "bare_ionisation_energy_eV": 7.11, "bare_electron_affinity_eV": 1.42}, "film": {"formula": "Lu2O3", "space_group": "Ia-3", "face": "(110)", "cells_in_the_ending": 1, "outer_planes_before_relaxing": "LuO₃, Lu₃O₂ at 0.4 Å, O at 0.6 Å, Lu₃O₃ at 2.0 Å", "on_the_relaxed_bare_face": "each element's outermost atom lies at a depth of 0.0 Å for O and 0.2 Å for Lu", "note": "The lattice lengths are the unstrained crystal's, and the bare levels the strained film's.", "hse06_gap_eV": 5.72, "r2scan_rvv10_gap_without_spin_orbit_coupling_eV": 4.64, "spin_orbit_coupling_included": true, "bare_ionisation_energy_eV": 6.25, "bare_electron_affinity_eV": 0.54}, "fit": "1 cell of Lu₂O₃(110) on 4 of ZrO₂(100), with [1-1-1] along [021], in 74.8 Å² and 232 atoms; the film is strained by +1.6% and −0.7% in the plane and −0.4% along its normal", "values": {"valence_offset_eV": 0.11, "conduction_offset_eV": 0.14, "work_of_separation_J_per_m2": 3.24, "shortest_distance_across_A": 2.08, "interface_dipole_eV": -0.74, "alignment": "between types I and II, as the two valence edges are nearly level"}, "standard_errors": {"work_of_separation_J_per_m2": 0.03, "valence_offset_eV": 0.09, "conduction_offset_eV": 0.09, "interface_dipole_eV": 0.19, "shortest_distance_across_A": 0.01}, "definitions": {"valence_offset_eV": "The film's valence edge less the substrate's.", "conduction_offset_eV": "The film's conduction edge less the substrate's.", "work_of_separation_J_per_m2": "The energy to part the interface into two relaxed slabs, with the film still strained.", "shortest_distance_across_A": "The shortest distance between an atom of the substrate and one of the film.", "interface_dipole_eV": "How far joining raises the film's levels against the substrate's, from where a common vacuum level puts them.", "standard_errors": "Rough allowances for tied endings, a field in a slab, charge in r²SCAN's bands or a semimetal's gap on the k-mesh. They aren't statistical, and leave out the method's own error."}, "search": ["the learned potential PET-MAD, with D3's dispersion, relaxed 32 placings of 2 pairs of endings, and has a work of separation of 3.16 J/m² for this one", "ZrO₂ ends, before relaxing and in one cell of its face, in ZrO₂, ZrO₂ at 1.8 Å", "Lu₂O₃ ends, before relaxing and in one cell of its face, in LuO₃, Lu₃O₂ at 0.4 Å, O at 0.6 Å, Lu₃O₃ at 2.0 Å"], "other_endings": ["in the same DFT with Lu₂O₃ ending in Lu₃O₃, LuO₃ at 0.4 Å, LuO₃ at 1.8 Å, Lu₃O₂ at 2.2 Å, which ranks 0.06 J/m² behind: valence offset −0.07 eV, conduction offset −0.04 eV, dipole −1.12 eV and work of separation 3.18 J/m², with a bare ionisation energy of 6.06 eV for Lu₂O₃ and Lu–O nearest across (its joined cell's furthest atom, of O, moved 0.33 Å)", "another pair of endings ties with the first, in this ranking or in the potential's alone, so its values could have come first"], "bonding": "shortest distance across 2.08 Å (O–Zr, the film's atom first); contacts within 1.17 times their covalent radii and 0.7 Å of both atoms' shortest: O–Zr 8.0 per nm² at 2.08–2.37 Å, Lu–O 10.7 per nm² at 2.12–2.29 Å", "structure": {"cell_A": [[7.192, 5.201, 0.0], [-7.192, 5.201, 0.0], [0.0, 0.0, 50.4]], "symbols": "Zr O O Zr O O Zr O O Zr O O Zr O O Zr O O Zr O O Zr O O Zr O O Zr O O Zr O O Zr O O Zr O O Zr O O Zr O O Zr O O Zr O O Zr O O Zr O O Zr O O Zr O O Zr O O Zr O O Zr O O Zr O O Zr O O Zr O O Zr O O Zr O O Zr O O Zr O O Zr O O Zr O O Zr O O Zr O O Zr O O Zr O O Zr O O Zr O O Zr O O Zr O O Zr O O Zr O O Zr O O Lu O O O Lu Lu O O O Lu O Lu O O Lu Lu O O Lu O Lu O O O Lu Lu O O O Lu O Lu O O Lu Lu O O Lu O Lu O O O Lu Lu O O O Lu O Lu O O Lu Lu O O Lu O Lu O O O Lu Lu O O O Lu O Lu O O Lu Lu O O Lu O Lu O O O Lu Lu O O O Lu O Lu O O Lu Lu O O Lu O", "substrate_atoms": 132, "positions_from_the_learned_potential_A": [[-3.6, 7.31, 7.32], [-1.8, 6.18, 6.99], [-1.8, 8.63, 7.04], [-1.8, 4.76, 8.59], [-3.59, 5.95, 8.84], [3.59, 3.39, 8.88], [-3.59, 7.75, 10.81], [-1.8, 6.8, 10.81], [5.39, 4.19, 10.65], [-1.8, 5.2, 12.5], [-3.6, 6.24, 12.5], [3.6, 3.64, 12.5], [3.6, 2.6, 14.29], [-1.8, 6.76, 14.29], [5.39, 4.16, 14.29], [-1.8, 5.2, 16.09], [-3.6, 6.24, 16.09], [3.6, 3.64, 16.09], [3.6, 2.6, 17.89], [-1.8, 6.76, 17.89], [5.39, 4.16, 17.89], [-1.8, 5.2, 19.69], [-3.6, 6.24, 19.69], [3.6, 3.64, 19.69], [-3.6, 7.78, 21.52], [-1.72, 6.78, 21.5], [5.27, 4.17, 21.51], [-1.76, 5.21, 23.29], [-3.58, 6.11, 22.95], [3.49, 3.59, 23.4], [3.57, 2.85, 25.35], [-1.98, 6.75, 24.97], [5.42, 4.06, 25.08], [-0.0, 2.11, 7.32], [-5.39, 6.18, 6.99], [1.8, 3.43, 7.04], [-5.39, 4.76, 8.59], [0.0, 0.75, 8.84], [-0.0, 3.39, 8.88], [0.0, 2.55, 10.81], [1.8, 1.6, 10.81], [1.8, 4.19, 10.65], [-5.39, 5.2, 12.5], [-0.0, 1.04, 12.5], [-0.0, 3.64, 12.5], [-0.0, 2.6, 14.29], [1.8, 1.56, 14.29], [1.8, 4.16, 14.29], [-5.39, 5.2, 16.09], [-0.0, 1.04, 16.09], [-0.0, 3.64, 16.09], [-0.0, 2.6, 17.89], [1.8, 1.56, 17.89], [1.8, 4.16, 17.89], [-5.39, 5.2, 19.69], [-0.0, 1.04, 19.69], [-0.0, 3.64, 19.69], [-0.04, 2.62, 21.43], [1.72, 1.58, 21.48], [1.86, 4.18, 21.49], [-5.39, 5.25, 23.24], [-0.09, 1.04, 23.45], [0.06, 3.63, 23.2], [-0.01, 2.49, 24.99], [1.94, 1.5, 24.95], [1.53, 4.02, 25.24], [-0.0, 7.31, 7.32], [1.8, 6.18, 6.99], [1.8, 8.63, 7.04], [1.8, 4.76, 8.59], [0.0, 5.95, 8.84], [-0.0, 8.59, 8.88], [0.0, 7.75, 10.81], [1.8, 6.8, 10.81], [-5.4, 4.19, 10.65], [1.8, 5.2, 12.5], [-0.0, 6.24, 12.5], [-0.0, 8.84, 12.5], [-0.0, 7.8, 14.29], [1.8, 6.76, 14.29], [-5.39, 4.16, 14.29], [1.8, 5.2, 16.09], [-0.0, 6.24, 16.09], [-0.0, 8.84, 16.09], [-0.0, 7.8, 17.89], [1.8, 6.76, 17.89], [-5.39, 4.16, 17.89], [1.8, 5.2, 19.69], [-0.0, 6.24, 19.69], [-0.0, 8.84, 19.69], [0.04, 7.8, 21.46], [1.8, 6.75, 21.51], [-5.36, 4.14, 21.48], [1.78, 5.1, 23.34], [0.07, 6.24, 23.47], [-0.1, 8.83, 23.22], [-0.04, 7.85, 25.08], [1.92, 6.75, 25.34], [-5.4, 4.06, 24.87], [3.6, 7.31, 7.32], [5.39, 6.18, 6.99], [-1.8, 3.43, 7.04], [5.39, 4.76, 8.59], [3.6, 5.95, 8.84], [-3.6, 3.39, 8.88], [3.6, 7.75, 10.81], [-1.8, 1.6, 10.81], [-1.8, 4.19, 10.65], [5.39, 5.2, 12.5], [3.6, 6.24, 12.5], [-3.6, 3.64, 12.5], [3.6, 7.8, 14.29], [-1.8, 1.56, 14.29], [-1.8, 4.16, 14.29], [5.39, 5.2, 16.09], [3.6, 6.24, 16.09], [-3.6, 3.64, 16.09], [3.6, 7.8, 17.89], [-1.8, 1.56, 17.89], [-1.8, 4.16, 17.89], [5.39, 5.2, 19.69], [3.6, 6.24, 19.69], [-3.6, 3.64, 19.69], [3.6, 7.79, 21.46], [-1.8, 1.55, 21.5], [-1.76, 4.17, 21.45], [5.33, 5.12, 23.33], [3.56, 6.22, 23.33], [-3.41, 3.62, 23.26], [-3.6, 2.68, 25.0], [-1.93, 1.5, 25.33], [-1.52, 4.08, 25.12], [-0.32, 2.8, 43.32], [-1.61, 8.82, 43.41], [-5.4, 4.34, 43.39], [-2.05, 1.55, 43.32], [-3.61, 3.07, 43.12], [3.6, 3.06, 43.11], [2.1, 6.8, 43.0], [-1.69, 4.28, 43.03], [1.61, 3.74, 43.24], [0.31, 8.02, 42.95], [-3.66, 6.66, 41.8], [5.6, 5.31, 41.84], [0.17, 1.6, 41.67], [-0.19, 6.37, 41.52], [1.72, 5.3, 41.59], [-5.39, 5.32, 41.49], [3.72, 4.27, 41.39], [-3.78, 3.86, 41.13], [-2.02, 5.31, 41.19], [0.1, 9.17, 41.13], [3.34, 2.71, 39.84], [2.02, 6.72, 39.8], [5.29, 6.27, 39.83], [1.46, 3.93, 39.71], [-0.01, 2.33, 39.61], [0.01, 7.55, 39.63], [-1.47, 3.93, 39.53], [-5.29, 6.33, 39.45], [-2.05, 6.77, 39.43], [-3.37, 2.65, 39.39], [-0.08, 9.14, 38.13], [2.02, 5.27, 38.05], [3.75, 3.82, 38.04], [-3.78, 4.24, 37.89], [5.38, 5.28, 37.81], [-1.81, 5.28, 37.81], [0.15, 6.32, 37.72], [-0.18, 1.54, 37.57], [-5.64, 5.29, 37.56], [3.65, 6.63, 37.48], [-0.25, 7.88, 36.24], [-1.58, 3.82, 36.18], [1.68, 4.25, 36.17], [-2.15, 6.63, 36.09], [3.58, 3.03, 36.0], [-3.61, 3.02, 36.0], [-5.08, 6.64, 35.92], [5.48, 4.26, 35.84], [1.54, 9.03, 35.83], [0.22, 2.68, 35.76], [3.51, 6.64, 34.52], [-1.58, 5.29, 34.45], [0.16, 6.74, 34.44], [-0.19, 1.11, 34.29], [-5.41, 5.28, 34.2], [1.78, 5.28, 34.2], [-3.44, 4.26, 34.12], [3.41, 3.82, 33.96], [5.14, 5.28, 33.96], [0.05, 3.93, 33.88], [3.35, 7.89, 32.64], [2.03, 1.54, 32.57], [-1.91, 6.3, 32.56], [1.45, 9.13, 32.48], [-0.01, 7.54, 32.4], [-0.01, 2.34, 32.4], [-1.48, 9.13, 32.32], [1.88, 6.31, 32.24], [-2.05, 1.54, 32.22], [-3.38, 7.88, 32.16], [-0.08, 3.91, 30.91], [-5.16, 5.28, 30.8], [-3.42, 3.81, 30.84], [3.41, 4.25, 30.67], [-1.79, 5.28, 30.59], [5.38, 5.29, 30.54], [0.16, 1.1, 30.47], [-0.19, 6.76, 30.36], [1.54, 5.28, 30.35], [-3.53, 6.63, 30.23], [-0.24, 2.65, 28.95], [-1.61, 9.03, 28.9], [-5.43, 4.33, 28.88], [5.08, 6.62, 28.79], [-3.58, 3.02, 28.8], [3.56, 3.03, 28.77], [2.11, 6.65, 28.72], [-1.66, 4.28, 28.62], [1.52, 3.84, 28.6], [0.25, 7.95, 28.58], [-3.66, 6.73, 27.15], [5.6, 5.26, 27.01], [0.17, 1.61, 27.01], [-0.19, 6.47, 27.01], [1.7, 5.33, 26.98], [-5.37, 5.26, 26.74], [3.63, 4.28, 26.9], [-3.65, 3.76, 26.77], [-2.0, 5.36, 26.76], [0.1, 9.12, 26.75]], "relaxed_positions_A": [[-3.6, 7.31, 7.32], [-1.8, 6.18, 6.99], [-1.8, 8.63, 7.04], [-1.8, 4.76, 8.59], [-3.59, 5.95, 8.84], [3.59, 3.39, 8.88], [-3.59, 7.75, 10.81], [-1.8, 6.8, 10.81], [5.39, 4.19, 10.65], [-1.8, 5.2, 12.5], [-3.6, 6.24, 12.5], [3.6, 3.64, 12.5], [3.6, 2.6, 14.29], [-1.8, 6.76, 14.29], [5.39, 4.16, 14.29], [-1.8, 5.2, 16.09], [-3.6, 6.24, 16.09], [3.6, 3.64, 16.09], [3.6, 2.6, 17.89], [-1.8, 6.76, 17.89], [5.39, 4.16, 17.89], [-1.8, 5.2, 19.69], [-3.6, 6.24, 19.69], [3.6, 3.64, 19.69], [-3.6, 7.78, 21.53], [-1.72, 6.78, 21.5], [5.27, 4.17, 21.51], [-1.76, 5.21, 23.29], [-3.58, 6.12, 22.96], [3.49, 3.61, 23.41], [3.56, 2.85, 25.36], [-1.99, 6.74, 24.97], [5.42, 4.05, 25.1], [-0.0, 2.11, 7.32], [-5.39, 6.18, 6.99], [1.8, 3.43, 7.04], [-5.39, 4.76, 8.59], [0.0, 0.75, 8.84], [-0.0, 3.39, 8.88], [0.0, 2.55, 10.81], [1.8, 1.6, 10.81], [1.8, 4.19, 10.65], [-5.39, 5.2, 12.5], [0.0, 1.04, 12.5], [0.0, 3.64, 12.5], [0.0, 2.6, 14.29], [1.8, 1.56, 14.29], [1.8, 4.16, 14.29], [-5.39, 5.2, 16.09], [0.0, 1.04, 16.09], [0.0, 3.64, 16.09], [0.0, 2.6, 17.89], [1.8, 1.56, 17.89], [1.8, 4.16, 17.89], [-5.39, 5.2, 19.69], [0.0, 1.04, 19.69], [0.0, 3.64, 19.69], [-0.04, 2.62, 21.44], [1.72, 1.57, 21.48], [1.86, 4.18, 21.5], [-5.39, 5.26, 23.25], [-0.09, 1.05, 23.44], [0.06, 3.64, 23.21], [-0.01, 2.48, 25.0], [1.94, 1.49, 24.95], [1.54, 4.02, 25.26], [-0.0, 7.31, 7.32], [1.8, 6.18, 6.99], [1.8, 8.63, 7.04], [1.8, 4.76, 8.59], [0.0, 5.95, 8.84], [-0.0, 8.59, 8.88], [0.0, 7.75, 10.81], [1.8, 6.8, 10.81], [-5.4, 4.19, 10.65], [1.8, 5.2, 12.5], [0.0, 6.24, 12.5], [0.0, 8.84, 12.5], [0.0, 7.8, 14.29], [1.8, 6.76, 14.29], [-5.39, 4.16, 14.29], [1.8, 5.2, 16.09], [0.0, 6.24, 16.09], [0.0, 8.84, 16.09], [0.0, 7.8, 17.89], [1.8, 6.76, 17.89], [-5.39, 4.16, 17.89], [1.8, 5.2, 19.69], [0.0, 6.24, 19.69], [0.0, 8.84, 19.69], [0.03, 7.8, 21.47], [1.79, 6.75, 21.5], [-5.37, 4.14, 21.49], [1.78, 5.1, 23.35], [0.07, 6.26, 23.46], [-0.1, 8.85, 23.23], [-0.04, 7.85, 25.08], [1.94, 6.73, 25.33], [-5.4, 4.05, 24.87], [3.6, 7.31, 7.32], [5.39, 6.18, 6.99], [-1.8, 3.43, 7.04], [5.39, 4.76, 8.59], [3.6, 5.95, 8.84], [-3.6, 3.39, 8.88], [3.6, 7.75, 10.81], [-1.8, 1.6, 10.81], [-1.8, 4.19, 10.65], [5.39, 5.2, 12.5], [3.6, 6.24, 12.5], [-3.6, 3.64, 12.5], [3.6, 7.8, 14.29], [-1.8, 1.56, 14.29], [-1.8, 4.16, 14.29], [5.39, 5.2, 16.09], [3.6, 6.24, 16.09], [-3.6, 3.64, 16.09], [3.6, 7.8, 17.89], [-1.8, 1.56, 17.89], [-1.8, 4.16, 17.89], [5.39, 5.2, 19.69], [3.6, 6.24, 19.69], [-3.6, 3.64, 19.69], [3.6, 7.78, 21.46], [-1.8, 1.55, 21.49], [-1.76, 4.17, 21.46], [5.32, 5.11, 23.34], [3.56, 6.23, 23.3], [-3.41, 3.64, 23.26], [-3.6, 2.68, 25.0], [-1.94, 1.48, 25.32], [-1.52, 4.07, 25.13], [-0.32, 2.8, 43.24], [-1.61, 8.83, 43.33], [-5.4, 4.34, 43.31], [-2.05, 1.56, 43.24], [-3.61, 3.08, 43.04], [3.6, 3.07, 43.03], [2.1, 6.8, 42.92], [-1.69, 4.28, 42.94], [1.61, 3.74, 43.15], [0.31, 8.03, 42.86], [-3.66, 6.67, 41.72], [5.6, 5.31, 41.75], [0.17, 1.61, 41.59], [-0.19, 6.37, 41.44], [1.72, 5.31, 41.51], [-5.39, 5.33, 41.41], [3.72, 4.27, 41.31], [-3.78, 3.87, 41.05], [-2.02, 5.31, 41.1], [0.1, 9.17, 41.05], [3.34, 2.72, 39.76], [2.02, 6.73, 39.72], [5.29, 6.27, 39.74], [1.46, 3.94, 39.63], [-0.01, 2.34, 39.53], [0.01, 7.56, 39.55], [-1.47, 3.94, 39.45], [-5.29, 6.33, 39.36], [-2.05, 6.78, 39.35], [-3.37, 2.66, 39.31], [-0.08, 9.14, 38.05], [2.02, 5.28, 37.97], [3.75, 3.83, 37.96], [-3.78, 4.25, 37.81], [5.38, 5.29, 37.73], [-1.81, 5.29, 37.73], [0.15, 6.32, 37.64], [-0.18, 1.55, 37.49], [-5.64, 5.3, 37.48], [3.65, 6.63, 37.4], [-0.25, 7.89, 36.16], [-1.58, 3.83, 36.1], [1.68, 4.26, 36.09], [-2.15, 6.64, 36.01], [3.58, 3.04, 35.92], [-3.61, 3.02, 35.92], [-5.08, 6.65, 35.84], [5.48, 4.27, 35.76], [1.54, 9.03, 35.75], [0.22, 2.69, 35.68], [3.51, 6.64, 34.44], [-1.58, 5.29, 34.36], [0.16, 6.75, 34.36], [-0.19, 1.11, 34.21], [-5.41, 5.29, 34.12], [1.78, 5.29, 34.12], [-3.44, 4.26, 34.03], [3.41, 3.82, 33.88], [5.14, 5.28, 33.87], [0.05, 3.93, 33.8], [3.35, 7.89, 32.56], [2.03, 1.55, 32.49], [-1.91, 6.31, 32.48], [1.45, 9.13, 32.4], [-0.01, 7.54, 32.32], [-0.01, 2.35, 32.32], [-1.48, 9.14, 32.23], [1.88, 6.32, 32.15], [-2.05, 1.55, 32.14], [-3.38, 7.89, 32.08], [-0.09, 3.92, 30.84], [-5.16, 5.29, 30.75], [-3.43, 3.84, 30.78], [3.41, 4.26, 30.6], [-1.8, 5.28, 30.54], [5.38, 5.29, 30.49], [0.15, 1.11, 30.42], [-0.19, 6.75, 30.3], [1.53, 5.28, 30.29], [-3.52, 6.64, 30.18], [-0.25, 2.65, 28.92], [-1.6, 9.04, 28.86], [-5.43, 4.31, 28.85], [5.08, 6.63, 28.76], [-3.58, 3.03, 28.76], [3.56, 3.05, 28.74], [2.1, 6.66, 28.68], [-1.68, 4.28, 28.59], [1.51, 3.84, 28.56], [0.25, 7.95, 28.54], [-3.66, 6.73, 27.14], [5.61, 5.26, 27.01], [0.16, 1.58, 27.0], [-0.18, 6.46, 26.99], [1.71, 5.33, 26.97], [-5.37, 5.25, 26.73], [3.64, 4.3, 26.9], [-3.65, 3.79, 26.76], [-2.0, 5.36, 26.74], [0.11, 9.12, 26.75]], "largest_force_eV_per_A": 0.005}, "notes_on_the_results": {"known_limit": "Where our DFT code holds a lanthanide's 4f shell in the core, it uses pslibrary's PAW files with an added f projector. That projector was set by agreement with VASP, so a repeat in VASP isn't wholly independent. "}, "run_times": ["structure search with the learned potential PET-MAD and D3 (232 atoms): 737 s on 16 vCPUs (Intel Xeon).", "r²SCAN+rVV10 potentials and edges of a bulk crystal in our DFT code (6 atoms): 4 s on 16 vCPUs (AMD EPYC).", "HSE06 band edges of a bulk crystal in our DFT code (6 atoms): 6 s on 16 vCPUs (AMD EPYC).", "r²SCAN+rVV10 potentials and edges of a bulk crystal in our DFT code (40 atoms): 13 s on 16 vCPUs (AMD EPYC).", "HSE06 band edges of a bulk crystal in our DFT code (40 atoms): 102 s on 60 vCPUs (AMD EPYC).", "r²SCAN+rVV10 relaxation of a slab in our DFT code, 5 runs (100 to 232 atoms): 210 to 3,745 s each on 16 vCPUs (AMD EPYC, Intel Xeon).", "r²SCAN+rVV10 single point of a slab in our DFT code, 2 runs (232 atoms): 909 to 911 s each on 60 vCPUs (AMD EPYC, Intel Xeon).", "r²SCAN+rVV10 relaxation of a slab in our DFT code (132 atoms): 167 s on 16 vCPUs (Intel Xeon).", "r²SCAN+rVV10 single point of a slab in our DFT code (132 atoms): 115 s on 16 vCPUs (AMD EPYC).", "r²SCAN+rVV10 single point of a slab in our DFT code, 2 runs (100 atoms): 394 to 403 s each on 16 vCPUs (Intel Xeon)."]}